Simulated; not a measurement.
{"formula": "Ca13In14", "space_group": "C2/m", "property": "Bader charges", "method": {"name": "r²SCAN, with Bader's analysis of the density", "program": "our DFT code", "known_error": "In our tests on over 100 crystals, our DFT code's and VASP's mean charges of an element differed by 0.01 e in the median, and by about 0.3 e at most, in perchlorates, where our DFT code's match a calculation with all the electrons."}, "notes": ["Sites are numbered by element in the order of the structure's list, and are given only where an element's atoms differ by 0.05 e or more.", "A Bader charge is not an oxidation state: in a salt it's usually smaller, and in an alloy it also counts how the atoms share the space.", "Our own script averages the atoms' charges, and gives any maximum of the density on a bond between two like atoms of a non-metal or metalloid to those atoms.", "Electrons between the atoms, as in an electride, count as an atom's unless the density has a maximum there."], "structure": {"cell": {"a": 16.029, "b": 10.195, "c": 10.079, "beta": 107.63}, "sites": [["Ca", "2a", 0, 0, 0], ["Ca", "4i", 0.1892, 0, 0.5805], ["Ca", "4i", 0.4933, 0, 0.2925], ["Ca", "8j", 0.1367, 0.2207, 0.2703], ["Ca", "8j", 0.1476, 0.2047, 0.8652], ["In", "4g", 0, 0.3403, 0], ["In", "4h", 0, 0.2249, 0.5], ["In", "4i", 0.0015, 0, 0.6813], ["In", "4i", 0.246, 0, 0.14], ["In", "4i", 0.332, 0, 0.9088], ["In", "8j", 0.166, 0.3585, 0.58]], "relaxed_in": "r²SCAN", "starting_structure": "a guess, made by putting other elements into another crystal's structure, and relaxing or resizing it with learned potentials"}, "values": {"mean_charges_e": {"Ca": 1.32, "In": -1.22}, "charges_of_unlike_sites_e": {"Ca1": 1.26, "Ca2": 1.33, "Ca3": 1.33, "Ca4": 1.31, "Ca5": 1.32, "In1": -1.58, "In2": -0.74, "In3": -1.52, "In4": -1.3, "In5": -1.2, "In6": -1.1}, "mean_basin_volumes_Å3": {"Ca": 16.8, "In": 40.5}}, "ground_state": {"method": "r²SCAN", "program": "our DFT code", "energy_above_hull_meV_per_atom": 38, "magnetic_order": "none"}, "run_times": {"this_property": ["Our DFT code, r²SCAN single point with Bader charges (27 atoms, 135 k-points): 47 s on 16 vCPUs (Intel Xeon)."]}}